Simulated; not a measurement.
{"subject": "Diffusion of Cu along the Σ9 (221)[1-10] symmetric tilt boundary of Ir (fcc)", "series": ["Solutes and the host's own atoms diffusing along the Σ9 (221)[1-10] symmetric tilt boundary of Ir (fcc), in which the moving element changes", "Diffusion of Cu along grain boundaries of Ir (fcc), in which the boundary changes", "Diffusion of Cu along the Σ9 (221)[1-10] symmetric tilt boundary of metals, in which the host changes"], "method": "Plane-wave PAW r²SCAN in our DFT code, at a cutoff of 570 eV, with no spin–orbit coupling, zero-point energy, tunnelling or entropy. The periodic cell has 152 sites and one defect, 9.8 Å from its images. Its size is fixed, as are the atoms at its second boundary, 12.5 Å away. The perfect crystal's cell has 108 sites, and meshes that are about as dense. A learned potential proposed the defect's forms and the hops between them, some of several atoms at once, within about 4.5 Å of the boundary. An optimiser of ours then relaxed on r²SCAN's forces the forms that might be lowest, and the forms and saddles of the lowest routes, aiming at 0.03 eV/Å, on 4 k-points and with a Gaussian smearing of 0.25 eV. Those runs had no spin. It passed by those of the host's hops that the potential, corrected by the case's DFT results, put about 0.3 eV or more under their route's top. Hops in which atoms pass from site to site in a ring round the cell were left out. Each relaxed hop was traced from end to end, in steps that move no atom by more than about 1 Å, so a short one may have no points but its ends and its top. No frequencies were calculated. Each energy is a single point on 28 k-points, with a search for lower electronic states, extrapolated from a smearing of 0.15 eV. There the program solves a few k-points and interpolates to the rest, and the search's trials take a coarser mesh. The other methods are such single points on r²SCAN's deciding structures, on 28 k-points, scaled to their own volume of Ir: PBEsol (360 eV, lengths × 0.9959) and RPBE (360 eV, lengths × 1.011). Lengths, charges and moments are r²SCAN's. A route is a chain of hops that carries Cu on without end, at least partly along the named direction, and its migration barrier is its highest point over that defect's lowest form. A guest and its vacancy or extra atom travel together, within about half the cell's width, so routes on which they part are left out. Each activation energy counts from the lowest state in its own cell, so where the boundary binds the mover it can have a higher one than the crystal and still carry more. An activation energy adds the cost of forming that defect from the lowest state of Cu in the same cell, with the host's atoms taken from or given to the perfect crystal.", "known_errors": "In random cases without a gap, a second search, twice as hard and on another potential, changed the easiest direction's value by 0.03 eV on average (2% of the mean value), and by over 0.1 eV in 4 of 32, and the other direction's by 0.02 eV on average (1% of the mean value), and by over 0.1 eV in 3 of 32. In tests, mostly of metals' grain boundaries, a new search in a cell of about twice the area changed the easiest direction's value by 0.15 eV on average (8% of the mean value), and by over 0.1 eV in 7 of 12, and the other direction's by 0.13 eV on average (6% of the mean value), and by over 0.1 eV in 3 of 11. One ordered boundary or interface at 0 K isn't a real one, which is more disordered and has many routes.", "lab_check": "This sort missed its lab check, of activation energies in metals. Differences between guests in one metal were off by 0.41 eV, or 148% of their measured size. Differences between metals' self-diffusion were off by 0.50 eV, or 54% of their measured size. Most guests' measurements are of the triple product, which includes segregation, and were compared with the route's top over the guest in the perfect crystal. The median of three of our higher-energy boundaries stood for a polycrystal. Each was taken in its easiest direction, though a real polycrystal needs the harder ones too.", "clean_boundary": {"method": "r²SCAN", "crystal": "fcc", "sigma": 9, "disorientation_deg": 38.94, "energy_J_m2": 1.286, "excess_volume_A": 0.3, "work_of_separation_J_m2": 4.45, "roomiest_hole_radius_A": 2.12, "roomiest_hole_radius_in_the_bulk_A": 1.92, "repeat_in_coincidence_cells": 1, "found_by": "A search of 1,811 trials on interatomic potentials, ranked by the learned PET-MAD, varied the grains' slide, the boundary's number of atoms and its repeat, at the crystal's composition. r²SCAN relaxed the lowest candidates, and this is the lowest of those that ended soundly, or the simplest that ties with it."}, "in_the_perfect_crystal": [{"defect": "Cu on a site", "searched": {"PET-MAD": {"starts": 5, "forms": 1}, "r²SCAN": {"forms": 1}}, "forms": [{"form": "A", "Cu": {"neighbours_A": {"Ir": [2.71, 2.71, 2.71, 2.71, 2.71, 2.71, 2.72, 2.72, 2.72, 2.72, 2.72, 2.72]}, "next_atom_beyond_those_A": 3.83, "Voronoi_volume_A3": 14.2, "from_the_nearest_Ir_site_A": 0.0, "Bader_charge_e": 0.39}, "over_the_lowest_form_eV": {"r²SCAN": 0.0}}], "lowest_form_over_the_lowest_state_of_Cu_here_eV": {"r²SCAN": 0.0, "PBEsol": 0.0, "RPBE": 0.0}}, {"defect": "Cu in place of Ir, with one Ir vacancy", "searched": {"PET-MAD": {"starts": 20, "forms": 4, "paths": 6}, "r²SCAN": {"forms": 3, "paths": 2}}, "forms": [{"form": "A", "Cu": {"neighbours_A": {"Ir": [2.71, 2.71, 2.71, 2.71, 2.71, 2.72, 2.72, 2.72, 2.72, 2.72, 2.73, 2.73]}, "next_atom_beyond_those_A": 3.83, "Voronoi_volume_A3": 14.2, "from_the_nearest_Ir_site_A": 0.01, "Bader_charge_e": 0.39}, "emptiest_Ir_site_before_it_was_emptied": {"neighbours_A": {"Ir": [2.72, 2.72, 2.72, 2.72, 2.72, 2.72, 2.72, 2.72, 2.72, 2.72, 2.72, 2.72]}, "next_atom_beyond_those_A": 3.84, "Voronoi_volume_A3": 14.2}, "nearest_atom_to_that_site_now_A": 2.67, "Cu_to_that_A": 4.7, "over_the_lowest_form_eV": {"r²SCAN": 0.0}}, {"form": "B", "Cu": {"neighbours_A": {"Ir": [2.67, 2.67, 2.67, 2.67, 2.69, 2.69, 2.75, 2.75, 2.75, 2.75, 2.8]}, "next_atom_beyond_those_A": 3.74, "Voronoi_volume_A3": 15.4, "from_the_nearest_Ir_site_A": 0.09, "Bader_charge_e": 0.38}, "emptiest_Ir_site_before_it_was_emptied": {"neighbours_A": {"Ir": [2.72, 2.72, 2.72, 2.72, 2.72, 2.72, 2.72, 2.72, 2.72, 2.72, 2.72, 2.72]}, "next_atom_beyond_those_A": 3.84, "Voronoi_volume_A3": 14.2}, "nearest_atom_to_that_site_now_A": 2.63, "Cu_to_that_A": 2.63, "over_the_lowest_form_eV": {"r²SCAN": 0.06}}], "lowest_form_over_the_lowest_state_of_Cu_here_eV": {"r²SCAN": 1.66, "PBEsol": 1.9, "RPBE": 1.57}, "main_hops": [{"hop": 1, "between_forms": ["B", "B"], "atoms_that_move_A": [["Cu", 2.54]], "Cu_at_the_top": {"neighbours_A": {"Ir": [2.43, 2.43, 2.43, 2.43]}, "next_atom_beyond_those_A": 2.98, "Voronoi_volume_A3": 17.5, "Bader_charge_e": 0.39}, "top_over_its_two_ends_eV": {"r²SCAN": [0.8, 0.8]}, "top_over_the_lowest_form_eV": {"r²SCAN": 0.86}}, {"hop": 2, "between_forms": ["B", "B"], "atoms_that_move_A": [["Ir", 2.68]], "Ir_at_the_top": {"neighbours_A": {"Cu": [2.42], "Ir": [2.45, 2.5, 2.55, 2.78, 2.78, 3.09, 3.09]}, "next_atom_beyond_those_A": 3.49, "Voronoi_volume_A3": 17.7, "Bader_charge_e": 0.03}, "top_over_its_two_ends_eV": {"r²SCAN": [2.3, 2.3]}, "top_over_the_lowest_form_eV": {"r²SCAN": 2.36}}], "lowest_route_in_any_direction": {"hops_in_a_repeat": 4, "repeat_A": 2.72, "highest_hop": 2, "migration_barrier_eV": {"r²SCAN": 2.36, "PBEsol": 2.46, "RPBE": 2.24}}}, {"defect": "Cu as an interstitial, or on a site beside an interstitial Ir atom", "not_calculated": "The learned potential put this defect's forms, and any routes that it found, over 1 eV above another's."}], "at_the_boundary": [{"defect": "Cu on a site", "searched": {"PET-MAD": {"starts": 23, "forms": 7}, "r²SCAN": {"forms": 2}}, "forms": [{"form": "A", "Cu": {"height_A": 1.16, "neighbours_A": {"Ir": [2.53, 2.63, 2.63, 2.68, 2.7, 2.7, 2.72, 2.72, 2.72, 2.73]}, "next_atom_beyond_those_A": 3.39, "Voronoi_volume_A3": 15.3, "from_the_nearest_Ir_site_A": 0.03, "Bader_charge_e": 0.37}, "over_the_lowest_form_eV": {"r²SCAN": 0.0}}, {"form": "B", "Cu": {"height_A": 3.11, "neighbours_A": {"Ir": [2.65, 2.66, 2.68, 2.68, 2.71, 2.71, 2.71, 2.71, 2.72, 2.72, 2.72, 2.72]}, "next_atom_beyond_those_A": 3.78, "Voronoi_volume_A3": 13.9, "from_the_nearest_Ir_site_A": 0.06, "Bader_charge_e": 0.38}, "over_the_lowest_form_eV": {"r²SCAN": 0.04}}], "lowest_form_over_the_lowest_state_of_Cu_here_eV": {"r²SCAN": 0.0, "PBEsol": 0.0, "RPBE": 0.0}}, {"defect": "Cu in place of Ir, with one Ir vacancy", "searched": {"PET-MAD": {"starts": 176, "forms": 210, "paths": 1170}, "r²SCAN": {"forms": 20, "paths": 14, "further_tops_looked_at": 9}}, "forms": [{"form": "A", "Cu": {"height_A": 1.13, "neighbours_A": {"Ir": [2.57, 2.64, 2.64, 2.69, 2.71, 2.71, 2.72, 2.72, 2.72, 2.72]}, "next_atom_beyond_those_A": 3.37, "Voronoi_volume_A3": 15.4, "from_the_nearest_Ir_site_A": 0.05, "Bader_charge_e": 0.38}, "emptiest_Ir_site_before_it_was_emptied": {"height_A": 3.05, "neighbours_A": {"Ir": [2.65, 2.68, 2.68, 2.71, 2.72, 2.72, 2.72, 2.72, 2.72, 2.72, 2.72, 2.72]}, "next_atom_beyond_those_A": 3.8, "Voronoi_volume_A3": 14.0}, "nearest_atom_to_that_site_now_A": 2.57, "Cu_to_that_A": 4.98, "over_the_lowest_form_eV": {"r²SCAN": 0.0}}, {"form": "B", "Cu": {"height_A": 1.12, "neighbours_A": {"Ir": [2.57, 2.62, 2.64, 2.7, 2.7, 2.72, 2.72, 2.72, 2.73, 2.73]}, "next_atom_beyond_those_A": 3.36, "Voronoi_volume_A3": 15.5, "from_the_nearest_Ir_site_A": 0.06, "Bader_charge_e": 0.39}, "emptiest_Ir_site_before_it_was_emptied": {"height_A": 1.17, "neighbours_A": {"Ir": [2.56, 2.64, 2.64, 2.68, 2.68, 2.68, 2.72, 2.72, 2.76, 2.76]}, "next_atom_beyond_those_A": 3.37, "Voronoi_volume_A3": 15.4}, "nearest_atom_to_that_site_now_A": 2.5, "Cu_to_that_A": 4.84, "over_the_lowest_form_eV": {"r²SCAN": 0.02}}, {"form": "C", "Cu": {"height_A": 1.15, "neighbours_A": {"Ir": [2.53, 2.63, 2.65, 2.68, 2.69, 2.69, 2.72, 2.72, 2.73, 2.74]}, "next_atom_beyond_those_A": 3.39, "Voronoi_volume_A3": 15.3, "from_the_nearest_Ir_site_A": 0.02, "Bader_charge_e": 0.38}, "emptiest_Ir_site_before_it_was_emptied": {"height_A": 1.17, "neighbours_A": {"Ir": [2.56, 2.64, 2.64, 2.68, 2.68, 2.68, 2.72, 2.72, 2.76, 2.76]}, "next_atom_beyond_those_A": 3.37, "Voronoi_volume_A3": 15.4}, "nearest_atom_to_that_site_now_A": 2.52, "Cu_to_that_A": 4.9, "over_the_lowest_form_eV": {"r²SCAN": 0.06}}, {"form": "D", "Cu": {"height_A": 1.17, "neighbours_A": {"Ir": [2.52, 2.63, 2.63, 2.67, 2.69, 2.69, 2.73, 2.73, 2.73, 2.74]}, "next_atom_beyond_those_A": 3.4, "Voronoi_volume_A3": 15.3, "from_the_nearest_Ir_site_A": 0.04, "Bader_charge_e": 0.39}, "emptiest_Ir_site_before_it_was_emptied": {"height_A": 1.17, "neighbours_A": {"Ir": [2.56, 2.64, 2.64, 2.68, 2.68, 2.68, 2.72, 2.72, 2.76, 2.76]}, "next_atom_beyond_those_A": 3.37, "Voronoi_volume_A3": 15.4}, "nearest_atom_to_that_site_now_A": 2.49, "Cu_to_that_A": 5.44, "over_the_lowest_form_eV": {"r²SCAN": 0.1}}, {"form": "E", "Cu": {"height_A": 1.18, "neighbours_A": {"Ir": [2.52, 2.62, 2.62, 2.65, 2.66, 2.7, 2.7, 2.75, 2.77]}, "next_atom_beyond_those_A": 3.4, "Voronoi_volume_A3": 16.5, "from_the_nearest_Ir_site_A": 0.05, "Bader_charge_e": 0.37}, "emptiest_Ir_site_before_it_was_emptied": {"height_A": 1.17, "neighbours_A": {"Ir": [2.56, 2.64, 2.64, 2.68, 2.68, 2.68, 2.72, 2.72, 2.76, 2.76]}, "next_atom_beyond_those_A": 3.37, "Voronoi_volume_A3": 15.4}, "nearest_atom_to_that_site_now_A": 2.5, "Cu_to_that_A": 2.68, "over_the_lowest_form_eV": {"r²SCAN": 0.14}}, {"form": "F", "Cu": {"height_A": 0.04, "neighbours_A": {"Ir": [2.76, 2.76, 2.77, 2.77, 2.87, 2.97, 2.97, 2.98, 2.98, 3.08, 3.08]}, "next_atom_beyond_those_A": 3.57, "Voronoi_volume_A3": 18.9, "from_the_nearest_Ir_site_A": 1.25, "Bader_charge_e": 0.45}, "emptiest_Ir_site_before_it_was_emptied": {"height_A": 0.55, "neighbours_A": {"Ir": [2.56, 2.64, 2.64, 2.65, 2.68, 2.68, 2.7, 2.7, 2.72, 2.72]}, "next_atom_beyond_those_A": 3.73, "Voronoi_volume_A3": 14.9}, "nearest_atom_to_that_site_now_A": 1.48, "Cu_to_that_A": 1.48, "over_the_lowest_form_eV": {"r²SCAN": 0.24}}, {"form": "G", "Cu": {"height_A": 0.57, "neighbours_A": {"Ir": [2.52, 2.63, 2.65, 2.66, 2.66, 2.66, 2.66, 2.68, 2.71, 2.81]}, "next_atom_beyond_those_A": 3.7, "Voronoi_volume_A3": 14.7, "from_the_nearest_Ir_site_A": 0.06, "Bader_charge_e": 0.32}, "emptiest_Ir_site_before_it_was_emptied": {"height_A": 1.17, "neighbours_A": {"Ir": [2.56, 2.64, 2.64, 2.68, 2.68, 2.68, 2.72, 2.72, 2.76, 2.76]}, "next_atom_beyond_those_A": 3.37, "Voronoi_volume_A3": 15.4}, "nearest_atom_to_that_site_now_A": 2.5, "Cu_to_that_A": 4.7, "over_the_lowest_form_eV": {"r²SCAN": 0.29}}, {"form": "H", "Cu": {"height_A": 1.13, "neighbours_A": {"Ir": [2.54, 2.67, 2.67, 2.69, 2.69, 2.69, 2.74, 2.74, 2.74, 2.74]}, "next_atom_beyond_those_A": 3.37, "Voronoi_volume_A3": 15.5, "from_the_nearest_Ir_site_A": 0.03, "Bader_charge_e": 0.39}, "emptiest_Ir_site_before_it_was_emptied": {"height_A": 1.17, "neighbours_A": {"Ir": [2.56, 2.64, 2.64, 2.68, 2.68, 2.68, 2.72, 2.72, 2.76, 2.76]}, "next_atom_beyond_those_A": 3.37, "Voronoi_volume_A3": 15.4}, "nearest_atom_to_that_site_now_A": 1.55, "Cu_to_that_A": 4.87, "host_atoms_well_off_their_sites": 1, "over_the_lowest_form_eV": {"r²SCAN": 1.14}}, {"form": "I", "Cu": {"height_A": 0.57, "neighbours_A": {"Ir": [2.54, 2.63, 2.63, 2.64, 2.66, 2.66, 2.68, 2.7, 2.76]}, "next_atom_beyond_those_A": 3.19, "Voronoi_volume_A3": 15.3, "from_the_nearest_Ir_site_A": 0.02, "Bader_charge_e": 0.33}, "emptiest_Ir_site_before_it_was_emptied": {"height_A": 0.55, "neighbours_A": {"Ir": [2.56, 2.64, 2.64, 2.65, 2.68, 2.68, 2.7, 2.7, 2.72, 2.72]}, "next_atom_beyond_those_A": 3.73, "Voronoi_volume_A3": 14.9}, "nearest_atom_to_that_site_now_A": 1.53, "Cu_to_that_A": 2.71, "host_atoms_well_off_their_sites": 2, "over_the_lowest_form_eV": {"r²SCAN": 1.54}}], "lowest_form_over_the_lowest_state_of_Cu_here_eV": {"r²SCAN": 1.3, "PBEsol": 1.54, "RPBE": 1.21}, "main_hops": [{"hop": 1, "between_forms": ["E", "E"], "atoms_that_move_A": [["Cu", 2.64]], "Cu_at_the_top": {"height_A": 0.86, "neighbours_A": {"Ir": [2.41, 2.47, 2.58, 2.6, 2.61]}, "next_atom_beyond_those_A": 3.17, "Voronoi_volume_A3": 18.6, "Bader_charge_e": 0.39}, "top_over_its_two_ends_eV": {"r²SCAN": [0.45, 0.45]}, "top_over_the_lowest_form_eV": {"r²SCAN": 0.6}}, {"hop": 2, "between_forms": ["B", "F"], "atoms_that_move_A": [["Ir", 2.41], ["Cu", 1.19]], "Cu_at_the_top": {"height_A": 0.08, "neighbours_A": {"Ir": [2.65, 2.71, 2.77, 2.81, 2.83, 2.83, 2.84, 2.87, 2.95, 3.0, 3.19, 3.25]}, "next_atom_beyond_those_A": 3.61, "Voronoi_volume_A3": 17.3, "Bader_charge_e": 0.44}, "top_over_its_two_ends_eV": {"r²SCAN": [1.18, 0.96]}, "top_over_the_lowest_form_eV": {"r²SCAN": 1.2}}, {"hop": 3, "between_forms": ["one that isn't listed", "E"], "atoms_that_move_A": [["Ir", 1.59], ["Ir", 1.28]], "Ir_at_the_top": {"height_A": 0.42, "neighbours_A": {"Cu": [2.42], "Ir": [2.55, 2.59, 2.6, 2.63, 2.64]}, "next_atom_beyond_those_A": 2.91, "Voronoi_volume_A3": 17.0, "Bader_charge_e": -0.05}, "top_over_the_lowest_form_eV": {"r²SCAN": 1.45}}, {"hop": 4, "between_forms": ["C", "H"], "atoms_that_move_A": [["Ir", 1.54]], "Ir_at_the_top": {"height_A": 0.61, "neighbours_A": {"Ir": [2.44, 2.49, 2.66, 2.69, 2.78, 2.99, 2.99, 2.99]}, "next_atom_beyond_those_A": 3.27, "Voronoi_volume_A3": 18.5, "Bader_charge_e": 0.09}, "top_over_its_two_ends_eV": {"r²SCAN": [1.4, 0.31]}, "top_over_the_lowest_form_eV": {"r²SCAN": 1.45}}, {"hop": 5, "between_forms": ["one that isn't listed", "I"], "atoms_that_move_A": [["Ir", 1.35]], "Ir_at_the_top": {"height_A": 0.37, "neighbours_A": {"Ir": [2.48, 2.55, 2.55, 2.56, 2.81, 2.94]}, "next_atom_beyond_those_A": 3.19, "Voronoi_volume_A3": 17.7, "Bader_charge_e": 0.05}, "top_over_the_lowest_form_eV": {"r²SCAN": 1.61}}, {"hop": 6, "between_forms": ["one that isn't listed", "one that isn't listed"], "atoms_that_move_A": [["Ir", 2.71]], "Ir_at_the_top": {"height_A": 0.56, "neighbours_A": {"Ir": [2.45, 2.46, 2.67, 2.7, 2.94, 2.98, 3.02], "Cu": [2.7]}, "next_atom_beyond_those_A": 3.34, "Voronoi_volume_A3": 18.2, "Bader_charge_e": 0.05}, "top_over_the_lowest_form_eV": {"r²SCAN": 1.62}}, {"hop": 7, "between_forms": ["one that isn't listed", "one that isn't listed"], "atoms_that_move_A": [["Ir", 1.54]], "Ir_at_the_top": {"height_A": 0.63, "neighbours_A": {"Ir": [2.45, 2.48, 2.67, 2.69, 2.87, 2.91, 2.95, 3.04]}, "next_atom_beyond_those_A": 3.25, "Voronoi_volume_A3": 18.5, "Bader_charge_e": 0.08}, "top_over_the_lowest_form_eV": {"r²SCAN": 1.65}}, {"hop": 8, "between_forms": ["I", "G"], "atoms_that_move_A": [["Ir", 1.46], ["Ir", 1.19]], "Ir_at_the_top": {"height_A": 0.35, "neighbours_A": {"Ir": [2.41, 2.51, 2.59, 2.61, 2.65, 2.66]}, "next_atom_beyond_those_A": 3.07, "Voronoi_volume_A3": 17.1, "Bader_charge_e": 0.01}, "top_over_its_two_ends_eV": {"r²SCAN": [0.15, 1.4]}, "top_over_the_lowest_form_eV": {"r²SCAN": 1.69}}], "lowest_route_along_[1-10]": {"hops_in_a_repeat": 7, "repeat_A": {"[1-10]": 2.72, "[11-4]": 0.0}, "highest_hop": 4, "migration_barrier_eV": {"r²SCAN": 1.45, "PBEsol": 1.46, "RPBE": 1.34}}, "lowest_route_along_[11-4]": {"hops_in_a_repeat": 26, "repeat_A": {"[1-10]": 2.72, "[11-4]": 8.16}, "highest_hop": 8, "migration_barrier_eV": {"r²SCAN": 1.69, "PBEsol": 1.59, "RPBE": 1.52}}}, {"defect": "Cu as an interstitial, or on a site beside an interstitial Ir atom", "searched": {"PET-MAD": {"starts": 145, "forms": 24, "paths": 314}, "r²SCAN": {"forms": 7, "paths": 8, "further_tops_looked_at": 1}}, "forms": [{"form": "A", "Cu": {"height_A": 0.49, "neighbours_A": {"Ir": [2.29, 2.35, 2.35, 2.4, 2.48, 2.48, 2.56, 2.56]}, "next_atom_beyond_those_A": 3.4, "Voronoi_volume_A3": 12.4, "from_the_nearest_Ir_site_A": 2.04, "Bader_charge_e": 0.24}, "over_the_lowest_form_eV": {"r²SCAN": 0.0}}, {"form": "B", "Cu": {"height_A": 1.85, "neighbours_A": {"Ir": [2.51, 2.59, 2.64, 2.65, 2.71, 2.71, 2.72, 2.74, 2.78, 2.89, 2.91, 2.95]}, "next_atom_beyond_those_A": 3.71, "Voronoi_volume_A3": 14.4, "from_the_nearest_Ir_site_A": 0.2, "Bader_charge_e": 0.34}, "Ir_atom_farthest_off_a_site": {"height_A": 0.42, "neighbours_A": {"Ir": [2.39, 2.39, 2.42, 2.47, 2.55, 2.6, 2.67], "Cu": [2.51]}, "next_atom_beyond_those_A": 3.38, "Voronoi_volume_A3": 13.3, "from_the_nearest_Ir_site_A": 2.06}, "Cu_to_that_A": 2.51, "host_atoms_well_off_their_sites": 1, "over_the_lowest_form_eV": {"r²SCAN": 1.42}}, {"form": "C", "Cu": {"height_A": 1.75, "neighbours_A": {"Ir": [2.65, 2.66, 2.71, 2.71, 2.73, 2.75, 2.76, 2.77, 2.77, 2.83, 2.83]}, "next_atom_beyond_those_A": 3.36, "Voronoi_volume_A3": 15.5, "from_the_nearest_Ir_site_A": 0.08, "Bader_charge_e": 0.38}, "Ir_atom_farthest_off_a_site": {"height_A": 0.34, "neighbours_A": {"Ir": [2.38, 2.38, 2.42, 2.48, 2.57, 2.57, 2.59, 2.59]}, "next_atom_beyond_those_A": 3.4, "Voronoi_volume_A3": 13.4, "from_the_nearest_Ir_site_A": 2.04}, "Cu_to_that_A": 3.4, "host_atoms_well_off_their_sites": 1, "over_the_lowest_form_eV": {"r²SCAN": 1.56}}], "lowest_form_over_the_lowest_state_of_Cu_here_eV": {"r²SCAN": 1.21, "PBEsol": 1.2, "RPBE": 1.24}, "main_hops": [{"hop": 1, "between_forms": ["A", "A"], "atoms_that_move_A": [["Cu", 2.72]], "Cu_at_the_top": {"height_A": 0.75, "neighbours_A": {"Ir": [2.23, 2.24, 2.36, 2.4, 2.4, 2.71, 2.72]}, "next_atom_beyond_those_A": 3.27, "Voronoi_volume_A3": 13.3, "Bader_charge_e": 0.27}, "top_over_its_two_ends_eV": {"r²SCAN": [1.19, 1.19]}, "top_over_the_lowest_form_eV": {"r²SCAN": 1.19}}, {"hop": 2, "between_forms": ["A", "C"], "atoms_that_move_A": [["Ir", 2.65], ["Cu", 2.35], ["Ir", 2.07]], "Cu_at_the_top": {"height_A": 1.14, "neighbours_A": {"Ir": [2.46, 2.46, 2.49, 2.52, 2.56, 2.65, 2.79, 2.96, 2.96]}, "next_atom_beyond_those_A": 3.22, "Voronoi_volume_A3": 15.1, "Bader_charge_e": 0.36}, "top_over_its_two_ends_eV": {"r²SCAN": [3.01, 1.45]}, "top_over_the_lowest_form_eV": {"r²SCAN": 3.01}}, {"hop": 3, "between_forms": ["C", "B"], "atoms_that_move_A": [["Ir", 2.23], ["Ir", 2.08]], "Ir_at_the_top": {"height_A": 0.63, "neighbours_A": {"Ir": [2.32, 2.36, 2.39, 2.61, 2.62, 2.66, 2.83]}, "next_atom_beyond_those_A": 3.03, "Voronoi_volume_A3": 14.7, "Bader_charge_e": 0.02}, "top_over_its_two_ends_eV": {"r²SCAN": [1.62, 1.76]}, "top_over_the_lowest_form_eV": {"r²SCAN": 3.18}}], "lowest_route_along_[1-10]": {"hops_in_a_repeat": 1, "repeat_A": {"[1-10]": 2.72, "[11-4]": 0.0}, "highest_hop": 1, "migration_barrier_eV": {"r²SCAN": 1.19, "PBEsol": 1.24, "RPBE": 1.09}}, "lowest_route_along_[11-4]": {"hops_in_a_repeat": 10, "repeat_A": {"[1-10]": 2.72, "[11-4]": 8.16}, "highest_hop": 3, "migration_barrier_eV": {"r²SCAN": 3.18, "PBEsol": 3.37, "RPBE": 2.84}}}], "result": {"in the perfect crystal": {"carried_in_r²SCAN_by": "Cu in place of Ir, with one Ir vacancy", "activation_energy_eV": {"r²SCAN": 4.02, "PBEsol": 4.36, "RPBE": 3.81}}, "along [1-10]": {"carried_in_r²SCAN_by": "Cu as an interstitial, or on a site beside an interstitial Ir atom", "activation_energy_eV": {"r²SCAN": 2.4, "PBEsol": 2.44, "RPBE": 2.33}}, "along [11-4]": {"carried_in_r²SCAN_by": "Cu in place of Ir, with one Ir vacancy", "activation_energy_eV": {"r²SCAN": 2.99, "PBEsol": 3.13, "RPBE": 2.72}}, "segregation_energy_eV_negative_if_bound": {"r²SCAN": -0.21, "PBEsol": -0.22, "RPBE": -0.2}, "easiest_top_over_the_lowest_state_in_the_perfect_crystal_eV": {"r²SCAN": 2.2, "PBEsol": 2.22, "RPBE": 2.12}, "easiest_direction_less_the_perfect_crystal_eV": {"r²SCAN": -1.61, "PBEsol": -1.92, "RPBE": -1.48}, "agreement": "The methods agree on the sign. In r²SCAN, PBEsol and RPBE the activation energy is lower along the boundary. They span 0.44 eV, or 23% of the largest.", "with_the_segregation_energy_counted": {"about": "That difference plus the segregation energy is the change in the activation energy of the flux of Cu, while it's dilute and in equilibrium with the perfect crystal. A strongly bound one soon fills its sites, and then gains less.", "easiest_direction_less_the_perfect_crystal_eV": {"r²SCAN": -1.82, "PBEsol": -2.14, "RPBE": -1.69}, "agreement": "The methods agree on the sign. In r²SCAN, PBEsol and RPBE that flux has a lower activation energy along the boundary. They span 0.45 eV, or 21% of the largest."}, "second_code": "On the same structures and the relaxations' k-points, r²SCAN gives the easiest route a migration barrier of 1.20 eV in our DFT code and 1.20 eV in VASP, 0% apart.", "log10_rates": {"about": "The common logarithm of (kT/h) exp(−E/kT), per second, with that activation energy as E. The prefactor is assumed, and entropies and correlation are left out, so it may be off by a few powers of ten.", "at_100_C": {"easiest direction": {"r²SCAN": -19.5, "PBEsol": -20.1, "RPBE": -18.6, "spread": 1.5}, "perfect crystal": {"r²SCAN": -41.4, "PBEsol": -46.0, "RPBE": -38.6, "spread": 7.4}}, "at_400_C": {"easiest direction": {"r²SCAN": -4.8, "PBEsol": -5.1, "RPBE": -4.3, "spread": 0.8}, "perfect crystal": {"r²SCAN": -17.0, "PBEsol": -19.5, "RPBE": -15.4, "spread": 4.1}}}}, "structures": {"of": "Cu as an interstitial, or on a site beside an interstitial Ir atom, at the boundary, relaxed in r²SCAN", "cell_A": [[5.4376, 8.1564, 0.0], [-5.4376, 8.1564, 0.0], [0.0, 0.0, 24.9579]], "boundary_at_z_A": 12.48, "symbols": "Ir Ir Ir Ir Ir Ir Ir Ir Ir Ir Ir Ir Ir Ir Ir Ir Ir Ir Ir Ir Ir Ir Ir Ir Ir Ir Ir Ir Ir Ir Ir Ir Ir Ir Ir Ir Ir Ir Ir Ir Ir Ir Ir Ir Ir Ir Ir Ir Ir Ir Ir Ir Ir Ir Ir Ir Ir Ir Ir Ir Ir Ir Ir Ir Ir Ir Ir Ir Ir Ir Ir Ir Ir Ir Ir Ir Ir Ir Ir Ir Ir Ir Ir Ir Ir Ir Ir Ir Ir Ir Ir Ir Ir Ir Ir Ir Ir Ir Ir Ir Ir Ir Ir Ir Ir Ir Ir Ir Ir Ir Ir Ir Ir Ir Ir Ir Ir Ir Ir Ir Ir Ir Ir Ir Ir Ir Ir Ir Ir Ir Ir Ir Ir Ir Ir Ir Ir Ir Ir Ir Ir Ir Ir Ir Ir Ir Ir Ir Ir Ir Ir Ir Cu", "lowest_form_A": [[-0.68, 14.33, 0.55], [-2.04, 8.36, 1.16], [-0.68, 10.69, 1.72], [-2.04, 14.77, 23.24], [-0.68, 12.43, 23.79], [-2.04, 10.25, 24.41], [2.04, 6.18, 0.55], [0.68, 0.2, 1.16], [2.04, 2.53, 1.72], [0.68, 6.61, 23.24], [2.04, 4.28, 23.79], [0.68, 2.1, 24.41], [2.04, 14.33, 0.55], [0.68, 8.36, 1.16], [2.04, 10.69, 1.72], [0.68, 14.77, 23.24], [2.04, 12.43, 23.79], [0.68, 10.25, 24.41], [4.76, 14.33, 0.55], [3.4, 8.36, 1.16], [4.76, 10.69, 1.72], [3.4, 14.77, 23.24], [4.76, 12.43, 23.79], [3.4, 10.25, 24.41], [-2.04, 12.91, 2.39], [-0.68, 15.18, 3.05], [-2.04, 9.3, 3.66], [-0.68, 11.55, 4.29], [-2.04, 13.82, 4.96], [-0.68, 16.1, 5.59], [-2.04, 10.19, 6.2], [-0.68, 12.44, 6.84], [-2.04, 14.73, 7.48], [-0.68, 8.84, 8.14], [-2.04, 11.08, 8.73], [-0.68, 13.36, 9.39], [-2.04, 15.64, 10.05], [-0.68, 9.71, 10.73], [-2.14, 11.98, 11.14], [-0.68, 14.4, 11.88], [-2.06, 10.1, 13.01], [-0.68, 16.14, 13.66], [-2.07, 13.84, 14.28], [-0.68, 11.47, 15.12], [-2.05, 9.27, 15.57], [-0.68, 15.18, 16.19], [-2.05, 12.91, 16.83], [-0.68, 10.61, 17.55], [-2.04, 8.36, 18.11], [-0.68, 14.27, 18.74], [-2.04, 12.02, 19.39], [-0.68, 9.73, 20.05], [-2.04, 15.63, 20.66], [-0.68, 13.38, 21.29], [-2.04, 11.1, 21.92], [-0.68, 8.83, 22.59], [0.68, 4.76, 2.39], [2.04, 7.02, 3.05], [0.68, 1.14, 3.67], [2.04, 3.4, 4.29], [0.68, 5.67, 4.96], [2.04, 7.95, 5.58], [0.68, 2.04, 6.22], [2.04, 4.29, 6.85], [0.67, 6.58, 7.47], [2.04, 0.68, 8.14], [0.68, 2.94, 8.78], [2.03, 5.23, 9.38], [0.68, 7.48, 10.05], [2.04, 1.53, 10.73], [0.67, 3.89, 11.3], [2.05, 6.06, 11.92], [0.68, 1.99, 13.02], [2.04, 7.94, 13.67], [0.68, 5.62, 14.2], [2.04, 3.39, 14.9], [0.68, 1.14, 15.55], [2.03, 7.02, 16.2], [0.68, 4.75, 16.8], [2.03, 2.49, 17.48], [0.68, 0.21, 18.1], [2.04, 6.12, 18.74], [0.68, 3.87, 19.37], [2.04, 1.58, 20.0], [0.68, 7.47, 20.67], [2.04, 5.22, 21.29], [0.68, 2.94, 21.91], [2.04, 0.68, 22.57], [0.68, 12.91, 2.39], [2.04, 15.18, 3.05], [0.68, 9.3, 3.66], [2.04, 11.55, 4.29], [0.68, 13.82, 4.96], [2.04, 16.11, 5.58], [0.68, 10.19, 6.2], [2.04, 12.44, 6.85], [0.68, 14.73, 7.48], [2.04, 8.84, 8.14], [0.68, 11.08, 8.73], [2.05, 13.39, 9.38], [0.69, 15.64, 10.04], [2.04, 9.69, 10.73], [0.78, 11.98, 11.15], [2.03, 14.22, 11.92], [0.7, 10.1, 13.01], [2.04, 16.1, 13.67], [0.71, 13.84, 14.28], [2.04, 11.55, 14.9], [0.69, 9.27, 15.57], [2.05, 15.17, 16.19], [0.69, 12.91, 16.83], [2.04, 10.64, 17.48], [0.68, 8.36, 18.12], [2.04, 14.27, 18.74], [0.68, 12.02, 19.39], [2.04, 9.74, 20.0], [0.68, 15.63, 20.66], [2.04, 13.37, 21.29], [0.68, 11.1, 21.92], [2.04, 8.84, 22.57], [3.4, 12.91, 2.39], [4.76, 15.18, 3.04], [3.4, 9.3, 3.67], [4.76, 11.56, 4.29], [3.4, 13.82, 4.96], [4.76, 16.11, 5.57], [3.4, 10.2, 6.22], [4.76, 12.44, 6.86], [3.4, 14.73, 7.47], [4.76, 8.84, 8.15], [3.4, 11.09, 8.78], [4.76, 13.38, 9.4], [3.4, 15.64, 10.05], [4.76, 9.71, 10.74], [3.41, 12.05, 11.3], [4.76, 14.22, 11.93], [3.39, 10.15, 13.02], [4.76, 16.1, 13.66], [3.39, 13.77, 14.2], [4.76, 11.55, 14.88], [3.4, 9.29, 15.55], [4.76, 15.16, 16.18], [3.4, 12.91, 16.8], [4.76, 10.64, 17.47], [3.4, 8.36, 18.1], [4.76, 14.27, 18.74], [3.4, 12.02, 19.37], [4.76, 9.74, 19.99], [3.4, 15.63, 20.67], [4.76, 13.37, 21.29], [3.4, 11.1, 21.91], [4.76, 8.84, 22.56], [-0.68, 12.26, 12.97]], "top_of_the_easiest_route_A": [[-0.68, 14.33, 0.55], [-2.04, 8.36, 1.16], [-0.68, 10.69, 1.72], [-2.04, 14.77, 23.24], [-0.68, 12.43, 23.79], [-2.04, 10.25, 24.41], [2.04, 6.18, 0.55], [0.68, 0.2, 1.16], [2.04, 2.53, 1.72], [0.68, 6.61, 23.24], [2.04, 4.28, 23.79], [0.68, 2.1, 24.41], [2.04, 14.33, 0.55], [0.68, 8.36, 1.16], [2.04, 10.69, 1.72], [0.68, 14.77, 23.24], [2.04, 12.43, 23.79], [0.68, 10.25, 24.41], [4.76, 14.33, 0.55], [3.4, 8.36, 1.16], [4.76, 10.69, 1.72], [3.4, 14.77, 23.24], [4.76, 12.43, 23.79], [3.4, 10.25, 24.41], [-2.04, 12.91, 2.39], [-0.68, 15.17, 3.05], [-2.04, 9.28, 3.64], [-0.68, 11.54, 4.28], [-2.04, 13.81, 4.96], [-0.68, 16.09, 5.59], [-2.04, 10.16, 6.17], [-0.68, 12.42, 6.84], [-2.04, 14.71, 7.48], [-0.67, 8.8, 8.14], [-2.04, 11.03, 8.66], [-0.67, 13.36, 9.36], [-2.04, 15.61, 10.07], [-0.66, 9.67, 10.68], [-2.04, 11.93, 11.01], [-0.69, 14.2, 11.92], [-2.04, 9.91, 12.88], [-0.65, 16.17, 13.62], [-2.04, 14.14, 14.39], [-0.6, 11.52, 15.01], [-2.04, 9.3, 15.54], [-0.64, 15.23, 16.23], [-2.04, 12.93, 16.8], [-0.68, 10.65, 17.5], [-2.04, 8.37, 18.11], [-0.68, 14.29, 18.74], [-2.04, 12.04, 19.38], [-0.69, 9.76, 20.02], [-2.04, 15.64, 20.67], [-0.68, 13.38, 21.29], [-2.04, 11.11, 21.92], [-0.68, 8.84, 22.58], [0.68, 4.75, 2.39], [2.04, 7.02, 3.05], [0.68, 1.13, 3.66], [2.04, 3.38, 4.28], [0.68, 5.65, 4.96], [2.04, 7.94, 5.59], [0.68, 2.02, 6.22], [2.04, 4.26, 6.84], [0.68, 6.55, 7.47], [2.03, 0.64, 8.14], [0.67, 2.91, 8.77], [2.03, 5.2, 9.36], [0.69, 7.44, 10.06], [2.02, 1.51, 10.68], [0.68, 3.86, 11.27], [2.04, 6.04, 11.92], [0.73, 2.0, 13.02], [2.01, 8.01, 13.63], [0.7, 5.64, 14.23], [1.96, 3.37, 15.01], [0.69, 1.15, 15.56], [2.0, 7.07, 16.23], [0.68, 4.77, 16.81], [2.04, 2.5, 17.5], [0.7, 0.24, 18.13], [2.03, 6.14, 18.74], [0.68, 3.88, 19.38], [2.05, 1.6, 20.02], [0.68, 7.48, 20.67], [2.04, 5.23, 21.29], [0.68, 2.95, 21.91], [2.04, 0.68, 22.58], [0.68, 12.91, 2.39], [2.04, 15.17, 3.04], [0.68, 9.29, 3.66], [2.04, 11.54, 4.29], [0.68, 13.81, 4.96], [2.04, 16.09, 5.57], [0.68, 10.18, 6.22], [2.04, 12.42, 6.85], [0.68, 14.71, 7.47], [2.04, 8.82, 8.16], [0.69, 11.07, 8.77], [2.04, 13.35, 9.4], [0.67, 15.6, 10.06], [2.04, 9.68, 10.76], [0.68, 12.01, 11.27], [2.03, 14.18, 11.94], [0.63, 10.16, 13.02], [2.02, 16.07, 13.68], [0.66, 13.79, 14.23], [2.04, 11.57, 14.88], [0.67, 9.3, 15.56], [2.04, 15.18, 16.19], [0.68, 12.93, 16.81], [2.05, 10.66, 17.48], [0.66, 8.39, 18.13], [2.04, 14.28, 18.74], [0.68, 12.04, 19.38], [2.04, 9.76, 20.0], [0.68, 15.64, 20.67], [2.04, 13.38, 21.29], [0.68, 11.11, 21.92], [2.04, 8.84, 22.56], [3.4, 12.91, 2.39], [4.76, 15.17, 3.04], [3.4, 9.29, 3.67], [4.76, 11.54, 4.29], [3.4, 13.81, 4.95], [4.76, 16.09, 5.57], [3.4, 10.18, 6.23], [4.75, 12.42, 6.86], [3.4, 14.71, 7.48], [4.75, 8.82, 8.16], [3.4, 11.07, 8.78], [4.76, 13.35, 9.4], [3.4, 15.6, 10.06], [4.76, 9.68, 10.76], [3.4, 12.02, 11.29], [4.77, 14.18, 11.94], [3.4, 10.18, 13.03], [4.78, 16.07, 13.68], [3.4, 13.78, 14.22], [4.76, 11.57, 14.88], [3.4, 9.31, 15.54], [4.76, 15.18, 16.19], [3.4, 12.92, 16.8], [4.75, 10.66, 17.48], [3.4, 8.39, 18.11], [4.76, 14.28, 18.74], [3.4, 12.04, 19.37], [4.76, 9.76, 20.0], [3.4, 15.64, 20.68], [4.76, 13.38, 21.29], [3.4, 11.11, 21.91], [4.76, 8.84, 22.56], [-2.04, 12.24, 13.23]]}, "run_times": ["search for forms and paths on the learned potential PET-MAD, 19 runs (107 to 153 atoms): 3 to 801 s each on 8 vCPUs (AMD EPYC, Intel Xeon).", "search for forms and paths on the learned potential PET-MAD, 2 runs (151 to 153 atoms): 2,344 to 7,884 s each on 16 vCPUs (AMD EPYC, Intel Xeon).", "force constants on the learned potential PET-MAD, from which DFT's optimiser starts, 17 runs (151 to 153 atoms): 67 to 303 s each on 8 vCPUs (AMD EPYC, Intel Xeon).", "r²SCAN relaxations of forms, paths and saddles in our DFT code, 21 runs (151 to 153 atoms): 26 to 149 s each on one H100.", "r²SCAN single point, with a search for lower electronic states, in our DFT code, 25 runs (151 to 153 atoms): 52 to 85 s each on one H100.", "PBEsol stresses of the perfect crystal, for its lattice, in our DFT code (1 atoms): 5 s on 16 vCPUs (AMD EPYC).", "PBEsol single point, with a search for lower electronic states, in our DFT code, 12 runs (151 to 153 atoms): 23 to 46 s each on one H100.", "RPBE stresses of the perfect crystal, for its lattice, in our DFT code (1 atoms): 5 s on 16 vCPUs (AMD EPYC).", "RPBE single point, with a search for lower electronic states, in our DFT code, 12 runs (151 to 153 atoms): 25 to 33 s each on one H100.", "r²SCAN single point, with a search for lower electronic states, in our DFT code, 2 runs (108 to 152 atoms): 49 to 52 s each on one H200.", "r²SCAN relaxations of forms, paths and saddles in our DFT code, 5 runs (107 to 108 atoms): 470 to 850 s each on 8 vCPUs (AMD EPYC 9755).", "r²SCAN single point, with a search for lower electronic states, in our DFT code, 5 runs (107 to 108 atoms): 399 to 514 s each on 16 vCPUs (AMD EPYC).", "PBEsol single point, with a search for lower electronic states, in our DFT code, 4 runs (107 to 108 atoms): 206 to 289 s each on 8 vCPUs (AMD EPYC, AMD EPYC 9755).", "RPBE single point, with a search for lower electronic states, in our DFT code, 4 runs (107 to 108 atoms): 249 to 327 s each on 8 vCPUs (AMD EPYC)."]}